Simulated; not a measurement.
{"formula": "La6FeCl11", "space_group": "C2/m", "property": "effective masses", "method": {"name": "r²SCAN+rVV10 without spin–orbit coupling or phonons, as the bare bands' conductivity masses, averaged over each edge's carriers at 300 K", "program": "The DFT code and BoltzTraP2 26.3.1"}, "notes": ["A carrier's mass is the harmonic mean over directions.", "The distance to the next band is the least at one k-point, among the states within 0.1 eV of the edge.", "The moments are held in their order, which a real crystal may have lost at 300 K. Another order, even of nearly the same energy, can halve or double a heavy mass.", "Values are capped at 50 mₑ. A heavier mass is only rough, and the interpolation's noise can make it far too light.", "The remaining notes are on the crystal's structure and ground state.", "Without a U, the gap in r²SCAN+rVV10 of a compound with moments on an open d shell can be several times too narrow.", "r²SCAN+rVV10 can choose the wrong magnetic order, or give one to a crystal that really has none."], "caution": "Some of these results are doubtful; see the notes after them.", "structure": {"cell": {"a": 10.4, "b": 12.881, "c": 7.407, "beta": 95.76}, "sites": [["La", "4i", 0.1825, 0, 0.2252], ["La", "8j", 0.1418, 0.1541, 0.7685], ["Fe", "2a", 0, 0, 0], ["Cl", "2c", 0, 0, 0.5], ["Cl", "4i", 0.3118, 0, 0.6291], ["Cl", "8j", 0.1223, 0.2187, 0.3598], ["Cl", "8j", 0.1499, 0.3564, 0.9408]], "relaxed_in": "r²SCAN+rVV10", "starting_structure": "a guess, made by putting other elements into another crystal's structure, and relaxing or resizing it with learned potentials"}, "values": {"electron_mass_mₑ": "over 50", "electron_masses_by_direction_mₑ": {"at 8° from c": 44, "along b": "over 50", "at 8° from the normal to the bc plane": "over 50"}, "electron_density_of_states_mass_mₑ": 12, "effective_density_of_conduction_states_at_300_K_per_cm3": 1.1e+21, "distance_to_the_next_conduction_band_of_its_spin_eV": 0.71, "hole_mass_mₑ": 18, "hole_masses_by_direction_mₑ": {"along c": 7.1, "normal to the bc plane": "over 50", "along b": "over 50"}, "hole_density_of_states_mass_mₑ": 9.9, "effective_density_of_valence_states_at_300_K_per_cm3": 7.9e+20, "distance_to_the_next_valence_band_of_its_spin_eV": 0.18}, "ground_state": {"method": "r²SCAN+rVV10", "program": "dft", "energy_above_hull_meV_per_atom": 0, "magnetic_order": "antiferromagnetic"}, "notes_on_the_results": {"notes": ["Electrons: 43.9 mₑ at 8° from c, 70 along b and 95 at 8° from the normal to the bc plane, with a harmonic mean of 63. Their density-of-states mass, with all bands and valleys, is 12.5 mₑ. At the edge's own wavevector, the next band of its spin lies 0.78 eV higher. Among the states within 0.1 eV of the edge, that vertical distance falls to about 0.71 eV.", "Holes: 7.06 mₑ along c, 58 normal to the bc plane and 120 along b, with a harmonic mean of 18.0. Their density-of-states mass, with all bands and valleys, is 9.94 mₑ. At the edge's own wavevector, the next band of its spin lies 0.35 eV lower. Among the states within 0.1 eV of the edge, that vertical distance falls to about 0.18 eV.", "The gap of these bands, 0.40 eV, is well under HSE06's, 0.76, but HSE06 can overstate the gaps of such compounds, so either may be the nearer.", "The real crystal may be a metal, without these band edges.", "The magnetic cell is twice as large as the crystal's primitive cell. That folds the bands, so the next band can be the same one, brought from another wavevector."], "on_the_method": {"known_error": "We have no test on magnets or on bands as narrow as its electrons' and holes', whose masses depend strongly on the functional, and whose real carriers often hop as small polarons."}}, "run_times": {"this_property": ["r²SCAN+rVV10 single point with band energies, 5 runs (36 atoms, 45 k-points, spin-polarised): from 57 s (bands at 21 k-points) to 16 min (bands at 320 k-points) on 16 vCPUs, summing to 34 min.", "BoltzTraP2, band interpolation and Boltzmann transport (36 atoms, 10 bands, 130 irreducible k-points): 4 s on 4 vCPUs (AMD EPYC).", "Together these used 9.0 vCPU-hours."]}}